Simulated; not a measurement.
{"property": "local vibrational modes of a defect", "host": "monoclinic HfO₂", "formula": "HfO2", "defect": "Zr on a site of Hf paired with an interstitial O", "symbol": "Zr_Hf–O_i", "charge": "+2", "space_group_of_the_host": "P2_1/c", "series": ["Local modes of an interstitial O paired with another defect, in monoclinic HfO₂", "Local modes of Zr_Hf–O_i in monoclinic HfO₂, by charge", "Local modes of Zr_Hf–O_i(+2) across hosts"], "method": "Every value is calculated by DFT, and not measured, in the plane-wave PAW program VASP 6.6.1, and is in the meta-GGA r²SCAN unless it's under another method's name. The cell has 96 sites, on the lattice of r²SCAN in our DFT code, with one mean-value k-point, a cutoff of 500 eV and the PAW files Hf_sv_GW, O_GW_new and Zr_sv_GW. Its charge has a uniform background, and its forces no correction for that. Each run began with a rough one in PBEsol, from neutral atoms, whose mismatch in charge can set off a BRMIX warning there. The form and spin that it starts from were the lowest at this charge in HSE06, in a search of many sites, shapes and spins in our DFT code, on an earlier build, in which this charge is stable for some Fermi levels. That leaves out states whose carrier spreads into the host's bands. Such a search misses a lower form in about 4% of cases. r²SCAN relaxed that start, and moved the light atom (O#1) by ±0.02 Å along three axes. The other force constants began as the perfect supercell's in r²SCAN, with guessed springs for new bonds. Those that a local mode needs were then calculated, by further moves along it, until at least 95% of it lay along calculated moves. That analysis is by our own code. To compare methods, the screened hybrid HSE06 and the GGAs PBEsol and RPBE were each set to relax the defect in that cell, and to move one light atom there along its stiffest axis. All keep that one lattice. Each method's own would change its values. There is no dispersion term, spin–orbit coupling, temperature or zero-point expansion of the lattice.", "lab_check": "For modes of heavier atoms, r²SCAN passed a check against 45 measured lines in semiconductors, with none in an oxide. It found no mode for one. Its harmonic values of the rest were 2.0% off on average and 9% at worst, and its changes between defects in one host were 8% off, with the right sign in 269 of the 270 that were over 3%. HSE06 was about 2% off, and PBEsol and RPBE 3 to 4% too low. Over both H and heavier atoms, 45 isotope shifts were 4.6% off. Most of the measured lines were read in abstracts, reviews and tables, and no mode in a gap of the host's bands was among them.", "known_error": "In 95 defects in oxides, nitrides and other crystals with wide gaps, a cell of about twice this size changed local modes by 0.5% on average and 2.6% at most, but for one that relaxed otherwise. A 2×2×2 k-mesh changed those of about 120 defects by 0.2% on average and 3% at most. Harder PAW files at 950 eV changed 115 defects' modes by 0.5% on average and 7% at most. Moving every atom changed three defects' by at most 0.2%. A mode near a band's edge can count as local in one cell and not in another, and one can be missed if it's weakly localised, above all in a gap, or if it lies mostly on a displaced neighbour. Under 1,000 cm⁻¹ HSE06's values, which come from its forces, are now and then rough. ", "definitions": "A local mode here lies outside the perfect crystal's phonon bands (over 1% above their top, or in a gap and 2.5% clear of them), and has at least 30% of its kinetic energy on the light atoms and their neighbours. The defect's other atoms may have modes of their own, which are given apart, and only where they were calculated and lie over 2% above the bands. The point group is that of the atoms within about 3 Å of the defect, to 0.05 Å. Modes that it makes degenerate are given as one, at their mean, since the cell's shape and its k-points can split them, and can lower the point group too. Wavenumbers are harmonic unless they're called anharmonic, and are for each element's commonest isotope. Whether a mode shows in infrared absorption or Raman scattering isn't calculated. A light atom's force constants and own wavenumbers are with every other atom held, along its three principal axes, and aren't lines of a spectrum. Its quartiles are those of the wavenumbers among which its kinetic energy along that axis is shared once all atoms move. Inside the host's bands these are rough, since they rest mostly on the perfect crystal's force constants, and are no sharp lines. A small v is a vacancy.", "notes": ["In the search this charge was not stable in r²SCAN, so it may not occur in equilibrium."], "structure_in_r²SCAN": {"shape": "One O lies between the sites, with 2 O at 1.46 to 1.50 Å and 2 Hf at 2.26 to 2.63 Å. One Zr lies on a 7-fold site of Hf, with 7 O at 2.05 to 2.41 Å. Those two atoms are 3.02 Å apart.", "point_group": "C1", "atoms_Å": {"O#1": "0.000 0.000 0.000", "O#2": "0.326 1.357 -0.438", "O#3": "-0.049 -0.907 -1.194", "Hf#4": "1.948 -0.031 -1.152", "Hf#5": "-1.678 -0.407 1.987", "Zr#6": "1.249 2.230 1.613"}, "largest_force_left_eV/Å": 0.008}, "electrons_in_r²SCAN": {"net_spin_μB": 0, "least_gap_within_one_spin_at_the_k_point_eV": 2.83, "energies_of_other_net_spins_above_it_unrelaxed_eV": {"2 μB": 2.96}}, "top_of_the_host's_phonon_bands_in_r²SCAN": "820 cm⁻¹, from the force constants of a perfect cell of 144 sites. Those lack the long-range field of the longest longitudinal optical waves, which may lie higher, or in a gap. Without that field a gap among the optical bands can also close, and a mode in it then isn't listed.", "local_modes": "In r²SCAN none was found about O#1, whose motion is shared among the host's own modes, or only weakly localised.", "light_atoms_in_r²SCAN": [{"atom": "O#1", "neighbours_Å": {"O#2": 1.463, "O#3": 1.501, "Hf#4": 2.263, "Hf#5": 2.632}, "principal_axes": [{"axis": "0.25 0.33 -0.91", "force_constant_eV/Å²": 23.3, "own_wavenumber_cm⁻¹": 629, "quartiles_cm⁻¹": [260, 690, 820]}, {"axis": "0.11 -0.94 -0.31", "force_constant_eV/Å²": 14.0, "own_wavenumber_cm⁻¹": 488, "quartiles_cm⁻¹": [360, 480, 560]}, {"axis": "0.96 0.02 0.28", "force_constant_eV/Å²": 7.1, "own_wavenumber_cm⁻¹": 347, "quartiles_cm⁻¹": [280, 310, 380]}]}], "own_wavenumber_of_O#1_along_its_stiffest_axis": {"by_method_cm⁻¹": {"r²SCAN": 629, "HSE06": 720, "PBEsol": 596, "RPBE": 584}, "methods'_range_as_%_of_their_mean": 21.6}, "bonds_by_method_Å": {"mean from O#1 to O#2 and O#3": {"r²SCAN": 1.482, "HSE06": 1.434, "PBEsol": 1.49, "RPBE": 1.507}}, "host_crystal": {"primitive_cell_Å": ["5.1136 0.0000 -0.0068", "0.0000 5.1816 0.0000", "-0.8647 0.0000 5.2237"], "supercell_matrices": {"96 sites": [[0, 0, -2], [2, 0, 1], [-1, -2, 0]]}}, "run_times": ["r²SCAN relaxation, force constants and local modes, in VASP, in the small cell (97 atoms): 2,448 s on 16 vCPUs (AMD EPYC).", "HSE06 relaxation and displacements, in VASP, in the small cell (97 atoms): 5,146 s on 32 vCPUs (AMD EPYC).", "PBEsol relaxation and displacements, in VASP, in the small cell (97 atoms): 700 s on 16 vCPUs (Intel Xeon).", "RPBE relaxation and displacements, in VASP, in the small cell (97 atoms): 644 s on 16 vCPUs (Intel Xeon).", "r²SCAN single point at another spin, in VASP, in the small cell (97 atoms): 256 s on 32 vCPUs (Intel Xeon)."]}